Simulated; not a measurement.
{"formula": "Ba2La2Sb2O", "space_group": "I4/mmm", "property": "magnetic ground state among collinear orders", "method": {"name": "r²SCAN+rVV10", "program": "dft", "known_error": "On metals with no moment on V to Ni or in an f shell in our tests, it told rightly whether a magnet has a net moment or is an antiferromagnet in 4 of 7, gave moments to 7 of 18 that have no magnetic order, and made weak magnets' moments several times too large. Its competing phases and elements may have used one too. Put on one zero, their energies agreed within 0.13 meV per atom in nine of ten, but about one magnetic run in fifty ended in another state."}, "notes": ["The moments are spins alone, and a site's is that within a sphere whose radius is about 0.4 of its atom's shortest bond.", "The values with spin–orbit coupling rest on a further run, with no atom moved and the spins started along c. All the others leave it out.", "This is the lowest state found from five collinear starts."], "caution": "Some of these results are doubtful; see the notes after them.", "values": {"magnetic_order": "ferromagnetic", "kind_of_order_is_decided_in_this_method": false, "net_moment_μB_per_formula_unit": 0.47, "magnetisation_T": 0.024, "site_moments_μB": {"La": 0.03}, "spin_polarisation_at_fermi_level_percent": -7, "with_spin_orbit": {"net_spin_moment_μB_per_formula_unit": 0.46}, "without_it_on_the_same_k_points": {"net_spin_moment_μB_per_formula_unit": 0.46}}, "structure": {"cell": {"a": 4.927, "c": 18.624}, "sites": [["Ba", "4e", 0, 0, 0.1758], ["La", "4c", 0, 0.5, 0], ["Sb", "4e", 0, 0, 0.3712], ["O", "2a", 0, 0, 0]], "relaxed_in": "r²SCAN+rVV10", "starting_structure": "a guess, made by putting other elements into another crystal's structure, and relaxing or resizing it with learned potentials"}, "ground_state": {"method": "r²SCAN+rVV10", "program": "dft", "energy_above_hull_meV_per_atom": 18}, "notes_on_the_results": {"notes": ["Its moments are too faint for the states to be ranked, so the kind of order isn't decided.", "The polarisation is averaged over about 0.1 eV, and is negative since it favours the minority spin.", "The pairs that O bridges at over 140° are La–O–La at 4.93 Å (180°). DFT often gives a metal weak moments that the real one lacks, so this one's may not be real."]}}